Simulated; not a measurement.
{"series": "On bare MnO(100), MCl₃ converts the oxide: one Mn atom leaves with Cl ligands, and the rest of the reagent stays", "what_changes": "the central atom M", "about": "These values are gathered from the members' own records, and the series may have further members that aren't given here. A pair of members is compared in the methods that have both. The methods disagree on it if two put it in opposite orders, each by more than any stated margin, and it's otherwise too close to tell if one is within that margin. Signs are counted likewise. A percentage is null where the mean size is within the margin. Agreement between methods doesn't show that they're right.", "quantities": [{"quantity": "the energy of the conversion, in eV", "methods_and_checks": ["A model of a step in thermal atomic layer etching. Materials and reagents are varied systematically, so this pair needn't be a known or workable etch. Each value is the energy of its equation's right side less the left, so a large positive one is a very unfavourable step. What isn't in square brackets is a gas. Each gas is the one written molecule, though some would condense or form dimers, as those of Al and Ga do strongly. A conversion counts from the free reagent and the bare surface, so it includes the binding of all that stays. The merely adsorbed reagent may lie far lower, so a negative value doesn't show that the oxide is etched. Plane-wave PAW DFT, with no zero-point terms. Learned potentials proposed the structures, r²SCAN+rVV10 converged them, and any other method is a single point on those. RPBE has no dispersion term, so can put a state that dispersion binds, as it does a large adsorbed molecule, far too high. This sort of step hasn't been checked against measurements on surfaces. With two or more ligands on the atom, one search alone can miss a far lower form. "], "members": [{"member": "Al", "note": "[surface] + AlCl₃ → [converted surface, 1 Cl] + MnCl₂. HSE06-D3(BJ) is less sure here.", "r²SCAN+rVV10": -1.1, "HSE06-D3(BJ)": -1.24, "rev-vdW-DF2": -1.13, "RPBE": -1.09, "ωB97M-V": -1.11}, {"member": "B", "note": "[surface] + BCl₃ → [converted surface, 1 Cl] + MnCl₂. HSE06-D3(BJ) is less sure here.", "r²SCAN+rVV10": -1.24, "HSE06-D3(BJ)": -1.07, "rev-vdW-DF2": -1.67, "RPBE": -1.65, "ωB97M-V": -0.79}], "agreement": {"margin": 0.03, "all methods but RPBE": {"on_each_member's_sign": {"agree": 2, "disagree": 0}, "on_each_pair's_order": {"agree": 0, "disagree": 1}}, "all methods": {"on_each_member's_sign": {"agree": 2, "disagree": 0}, "on_each_pair's_order": {"agree": 0, "disagree": 1}}, "HSE06-D3(BJ) against r²SCAN+rVV10": {"on_each_member's_sign": {"agree": 2, "disagree": 0}, "on_each_pair's_order": {"agree": 0, "disagree": 1}, "mean_difference": 0.015, "mean_absolute_difference_as_percent_of_the_mean_size": 13.2, "mean_absolute_difference_in_changes_between_members_as_percent_of_their_mean_size": 221.4}, "rev-vdW-DF2 against r²SCAN+rVV10": {"on_each_member's_sign": {"agree": 2, "disagree": 0}, "on_each_pair's_order": {"agree": 1, "disagree": 0}, "mean_difference": -0.23, "mean_absolute_difference_as_percent_of_the_mean_size": 19.7, "mean_absolute_difference_in_changes_between_members_as_percent_of_their_mean_size": 285.7}, "ωB97M-V against r²SCAN+rVV10": {"on_each_member's_sign": {"agree": 2, "disagree": 0}, "on_each_pair's_order": {"agree": 0, "disagree": 1}, "mean_difference": 0.22, "mean_absolute_difference_as_percent_of_the_mean_size": 19.7, "mean_absolute_difference_in_changes_between_members_as_percent_of_their_mean_size": 328.6}, "RPBE against r²SCAN+rVV10": {"on_each_member's_sign": {"agree": 2, "disagree": 0}, "on_each_pair's_order": {"agree": 1, "disagree": 0}, "mean_difference": -0.2, "mean_absolute_difference_as_percent_of_the_mean_size": 17.9, "mean_absolute_difference_in_changes_between_members_as_percent_of_their_mean_size": 300.0}}}]}